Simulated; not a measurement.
{"property": "how strain changes a point defect's energies", "host": "β-Si3N4", "formula": "Si3N4", "defect": "C on a site of Si", "symbol": "C_Si", "method": "Plane-wave PAW DFT, in a supercell of 168 sites with one k-point away from Γ, Gaussian smearing of 0.01 eV and no symmetry, at 0 K and without vibrations, dispersion or spin–orbit coupling. Each charge starts from its own lowest site, structure and spin, which a search of many sites, rebonded shapes and random moves had found in r²SCAN and HSE06, without strain and with an older build. HSE06 relaxed the atoms to 0.005 eV/Å without strain, and to 0.01 at each strain of the series. DD-r²SCAN and r²SCAN each moved the atoms again, without strain. Each method has its own lattice and elastic constants, and its cutoff's middle is 510 eV in HSE06, 570 eV in DD-r²SCAN and 570 eV in r²SCAN. DD-r²SCAN is a dielectric-dependent global hybrid on r²SCAN, whose 24.8% of exact exchange is the inverse of r²SCAN's optical permittivity. Each relaxed cell was searched for lower electronic states, with an open shell's net spin held. A strained one starts from the unstrained structure and magnetic order, so another form may come lower under strain. Dipoles come from the stress less the perfect supercell's, averaged over the defect's own symmetry. Charged formation energies have Kumagai and Oba's correction, with r²SCAN's static permittivity and its slope in the strain. Their dipoles take the band edge's own slope, in place of the program's estimated offset.", "known_error": "Against measurements, and as a share of their mean size, HSE06 missed the volumes of 12 dopants in Si, Ge, GaAs and diamond by 20% on average, the pressure shifts of 16 levels in Si, Ge, GaAs and InP by 19%, and the traceless dipoles of 6 defects in Si and diamond by 26%, with every clear sign right. Most of those levels' shifts are largely the band's own. No other host was checked, and so no oxide or nitride.", "definitions": "Strain and stress are positive in tension. The conventional cell's a lies along x and its b in the plane of x and y, and tensors are listed as xx, yy, zz, yz, xz and xy. The elastic dipole is minus the formation energy's slope in the strain, with the atoms' chemical potentials fixed. The relaxation volume is that energy's slope in the pressure, where 1 Å³ is 6.24 meV/GPa. It's the crystal's change of volume at a fixed number of sites. An atom's listed neighbours are only its nearest, and may leave out bonds that are over about a tenth longer. A charged defect's values depend on where its electrons go, and have the Fermi level tied to the valence band's top unless they name the conduction band. Where a strain splits either edge, dipoles and slopes take its mean, while the series takes the highest valence state and the lowest conduction one. Under biaxial strain the crystal is a film on the named plane with a free face, and under uniaxial stress a bar along the named direction with free sides, both by linear elasticity. Slopes are for the printed orientation under each equivalent plane or direction. The series takes at each sign the one that lowers the energy most, as if the defect could turn. Each charge is oriented and turned by itself, so the difference of two charges' printed slopes needn't be a level's. The values hold only for the printed form and its copies under the host's symmetry. Any form on an unlike site or along an unlike bond wasn't strained, though it can lie close in energy and have slopes of the other sign.", "notes": ["By the search it can also take the charge -4, at which it wasn't strained.", "All the methods share a supercell and k-point that needn't have the host's symmetry. Where an unpaired electron has nearly equal orbitals to choose from, that can pick one or turn the dipole."], "host_crystal": {"space_group": "P6_3/m", "a_b_c_Å": {"HSE06": [7.598, 7.598, 2.903], "DD-r²SCAN": [7.566, 7.566, 2.892], "r²SCAN": [7.605, 7.605, 2.906]}, "volume_per_atom_Å3": {"HSE06": 10.36, "DD-r²SCAN": 10.24, "r²SCAN": 10.4}, "bulk_modulus_GPa": {"HSE06": 257, "DD-r²SCAN": 269, "r²SCAN": 254}, "elastic_constants_in_HSE06_GPa": {"C11": 439, "C12": 199, "C13": 116, "C33": 571, "C44": 109, "C66": 120}, "band_gap_eV": {"HSE06": 5.78, "DD-r²SCAN": 7.01, "r²SCAN": 4.99}, "gap_under_pressure_meV_per_GPa": {"HSE06": 13.8, "DD-r²SCAN": 14.1, "r²SCAN": 14.4}, "dipole_to_add_per_unit_charge_for_the_conduction_band_in_HSE06_eV": [-4.3, -4.3, 21.1, 0.0, 0.0, 0.0]}, "states": [{"charge": 1, "net_spin_μB": 1, "structure_in_HSE06": {"point_group_within_0.04_Å": "m", "in_words": "One C has 3 N at 1.37 to 1.40 Å, and lies 0.67 Å from a site of Si, which in the perfect crystal has 4 neighbours at a mean 1.73 Å. The host's other largest moves are N by 0.34 Å and N by 0.33 Å. The largest moments, in μB, are 0.68 on N.", "nearest_atoms_Å": ["C 0.00 0.00 0.00", "N -1.36 0.13 0.00", "N 0.69 0.01 -1.22", "N 0.69 0.01 1.22", "N -0.19 -2.50 0.00"]}, "Bader_charges_and_volumes_in_HSE06": "C +1.45 e and 4.8 Å³; the perfect host's N -2.39 e and 15.7 Å³; the perfect host's Si +3.19 e and 3.2 Å³", "elastic_dipole_eV": {"HSE06": [-7.7, 5.3, -22.3, 0.0, 0.0, 0.6], "DD-r²SCAN": [-7.9, 5.4, -22.7, 0.0, 0.0, 0.7], "r²SCAN": [-7.5, 5.2, -22.1, 0.0, 0.0, 0.7]}, "relaxation_volume_Å3": {"HSE06": -4.8, "DD-r²SCAN": -4.7, "r²SCAN": -4.8}, "relaxation_volume_with_the_Fermi_level_at_the_conduction_band_Å3": {"HSE06": -2.6, "DD-r²SCAN": -2.4, "r²SCAN": -2.5}, "slopes_of_the_formation_energy": {"meV_per_%_of_biaxial_strain": {"(0 0 1)": {"HSE06": -67, "DD-r²SCAN": -66, "r²SCAN": -65}}, "meV_per_%_of_strain_under_uniaxial_stress": {"[1 0 0]": {"HSE06": 73, "DD-r²SCAN": 76, "r²SCAN": 72}, "[1 1 0]": {"HSE06": -72, "DD-r²SCAN": -76, "r²SCAN": -72}, "[0 1 0]": {"HSE06": -59, "DD-r²SCAN": -58, "r²SCAN": -56}}}}, {"charge": 0, "net_spin_μB": 0, "structure_in_HSE06": {"point_group_within_0.1_Å": "m", "in_words": "One C has 4 N at 1.52 to 1.53 Å, and lies on a site of Si, which in the perfect crystal has 4 neighbours at a mean 1.73 Å.", "nearest_atoms_Å": ["C 0.00 0.00 0.00", "N -1.39 -0.62 0.00", "N -0.17 1.52 0.00", "N 0.75 -0.41 -1.27", "N 0.75 -0.41 1.27"]}, "Bader_charges_and_volumes_in_HSE06": "C +1.21 e and 4.3 Å³", "elastic_dipole_eV": {"HSE06": [-18.9, -17.1, -18.9, 0.0, 0.0, 0.8], "DD-r²SCAN": [-19.2, -17.4, -19.2, 0.0, 0.0, 0.8], "r²SCAN": [-18.1, -16.3, -18.0, 0.0, 0.0, 0.8]}, "relaxation_volume_Å3": {"HSE06": -11.4, "DD-r²SCAN": -11.1, "r²SCAN": -11.0}, "slopes_of_the_formation_energy": {"meV_per_%_of_biaxial_strain": {"(0 0 1)": {"HSE06": 283, "DD-r²SCAN": 289, "r²SCAN": 272}}, "meV_per_%_of_strain_under_uniaxial_stress": {"[1 0 0]": {"HSE06": 95, "DD-r²SCAN": 96, "r²SCAN": 91}, "[1 1 0]": {"HSE06": 65, "DD-r²SCAN": 66, "r²SCAN": 63}, "[0 1 0]": {"HSE06": 85, "DD-r²SCAN": 87, "r²SCAN": 81}}}}, {"charge": -2, "net_spin_μB": 0, "structure_in_HSE06": {"point_group_within_0.1_Å": "1", "in_words": "One C lies between the sites, with 3 N at 1.50 to 1.52 Å and 1 Si at 1.95 Å. A site of Si, which in the perfect crystal has 4 neighbours at a mean 1.73 Å, is empty, with 3 N at 1.61 to 1.63 Å and 1 N at 1.92 Å from its middle.", "nearest_atoms_Å": ["C -0.20 0.12 0.38", "N -1.29 -0.69 -0.26", "N 0.97 -0.60 0.97", "N -0.01 1.48 -0.26", "N 1.08 -0.71 -1.99", "Si 0.06 -0.03 2.31"]}, "Bader_charges_and_volumes_in_HSE06": "C +0.44 e and 6.3 Å³", "elastic_dipole_eV": {"HSE06": [-3.4, -7.2, 2.0, 3.4, -5.5, -2.5], "DD-r²SCAN": [-3.3, -7.2, 2.1, 3.4, -5.6, -2.5], "r²SCAN": [-2.5, -6.2, 2.3, 3.2, -5.3, -2.4]}, "relaxation_volume_Å3": {"HSE06": -1.9, "DD-r²SCAN": -1.8, "r²SCAN": -1.4}, "relaxation_volume_with_the_Fermi_level_at_the_conduction_band_Å3": {"HSE06": -6.3, "DD-r²SCAN": -6.3, "r²SCAN": -6.1}, "slopes_of_the_formation_energy": {"meV_per_%_of_biaxial_strain": {"(0 0 1)": {"HSE06": 114, "DD-r²SCAN": 113, "r²SCAN": 96}}, "meV_per_%_of_strain_under_uniaxial_stress": {"[1 0 0]": {"HSE06": 6, "DD-r²SCAN": 4, "r²SCAN": 2}, "[1 1 0]": {"HSE06": 77, "DD-r²SCAN": 77, "r²SCAN": 70}, "[0 1 0]": {"HSE06": 16, "DD-r²SCAN": 16, "r²SCAN": 12}}}}], "levels": [{"transition": "(+1/0)", "notes": ["In r²SCAN it lies outside the gap."], "above_the_valence_band_eV": {"HSE06": 0.41, "DD-r²SCAN": 1.01, "r²SCAN": 0.0}, "growth_of_its_distance_from_the_valence_band_meV_per_GPa": {"HSE06": -41, "DD-r²SCAN": -40, "r²SCAN": -39}, "growth_of_its_distance_from_the_conduction_band_meV_per_GPa": {"HSE06": 55, "DD-r²SCAN": 54, "r²SCAN": 53}}, {"transition": "(0/-2)", "above_the_valence_band_eV": {"HSE06": 4.27, "DD-r²SCAN": 4.88, "r²SCAN": 3.59}, "growth_of_its_distance_from_the_valence_band_meV_per_GPa": {"HSE06": 30, "DD-r²SCAN": 29, "r²SCAN": 30}, "growth_of_its_distance_from_the_conduction_band_meV_per_GPa": {"HSE06": -16, "DD-r²SCAN": -15, "r²SCAN": -15}}], "agreement_of_the_methods": "Each of the defect's volumes and slopes has 3 methods. Of the 20 that aren't close to zero, they agree on every sign, and their range is a median 5% of the largest size. They agree on the order of the charges' volumes.", "series_in_HSE06": {"hydrostatic_pressure": {"volume_change_%": [-1.5, 0.0, 1.5], "pressure_GPa": [3.96, 0.0, -3.74], "band_gap_eV": [5.837, 5.784, 5.731], "charge_+1": {"change_in_formation_energy_meV": [-121, 0, 108], "the_same_at_the_conduction_band_meV": [-68, 0, 56], "mean_distance_from_C_to_its_3_nearest_N_Å": [1.385, 1.389, 1.393]}, "charge_0": {"change_in_formation_energy_meV": [-279, 0, 269], "mean_distance_from_C_to_its_4_nearest_N_Å": [1.517, 1.526, 1.534]}, "charge_-2": {"change_in_formation_energy_meV": [-52, 0, 39], "mean_distance_from_C_to_its_3_nearest_N_Å": [1.497, 1.506, 1.514]}, "(+1/0)_above_the_valence_band_eV": [0.257, 0.414, 0.575], "(0/-2)_above_the_valence_band_eV": [4.386, 4.272, 4.157]}, "biaxial_strain_on_(0 0 1)": {"strain_%": [-2.0, -1.0, 0.0, 1.0, 2.0], "stress_GPa": [-12.24, -6.02, 0.0, 5.8, 11.34], "volume_change_per_unit_strain": 1.59, "band_gap_eV": [5.433, 5.61, 5.784, 5.918, 5.763], "rise_of_the_valence_top_beyond_its_mean_slope_meV": [2, 1, 0, 1, 4], "charge_+1": {"change_in_formation_energy_meV": [74, 53, 0, -82, -190], "the_same_at_the_conduction_band_meV": [-277, -121, 0, 52, -210], "mean_distance_from_C_to_its_3_nearest_N_Å": [1.386, 1.387, 1.389, 1.391, 1.394]}, "charge_0": {"change_in_formation_energy_meV": [-595, -290, 0, 275, 532], "mean_distance_from_C_to_its_4_nearest_N_Å": [1.508, 1.517, 1.526, 1.535, 1.545]}, "charge_-2": {"change_in_formation_energy_meV": [-289, -128, 0, 99, 167], "mean_distance_from_C_to_its_3_nearest_N_Å": [1.482, 1.494, 1.506, 1.518, 1.531]}, "(+1/0)_above_the_valence_band_eV": [-0.254, 0.071, 0.414, 0.771, 1.136], "notes": ["At -2%, (+1/0) lies in the valence band, so the charge +1 isn't stable in the gap there, though the supercell holds it."], "(0/-2)_above_the_valence_band_eV": [4.425, 4.354, 4.272, 4.184, 4.09]}, "uniaxial_stress_along_[1 0 0]_unless_another_is_named": {"strain_%": [-1.0, 0.0, 1.0], "stress_GPa": [-3.38, 0.0, 3.43], "volume_change_per_unit_strain": 0.46, "band_gap_eV": [5.732, 5.784, 5.831], "charge_+1": {"direction": ["[1 0 0]", null, "[1 1 0]"], "change_in_formation_energy_meV": [-70, 0, -77], "the_same_at_the_conduction_band_meV": [-122, 0, -30], "mean_distance_from_C_to_its_3_nearest_N_Å": [1.386, 1.389, 1.389]}, "charge_0": {"direction": ["[1 0 0]", null, "[1 1 0]"], "change_in_formation_energy_meV": [-96, 0, 66], "mean_distance_from_C_to_its_4_nearest_N_Å": [1.523, 1.526, 1.528]}, "charge_-2": {"direction": ["[1 1 0]", null, "[1 0 0]"], "change_in_formation_energy_meV": [-80, 0, -2], "mean_distance_from_C_to_its_3_nearest_N_Å": [1.502, 1.506, 1.509]}, "(+1/0)_above_the_valence_band_eV": [0.389, 0.414, 0.557], "(0/-2)_above_the_valence_band_eV": [4.28, 4.272, 4.238]}}, "run_times": ["HSE06 relaxation and search for lower states of the perfect supercell, in the DFT code (168 atoms): 25 s on one H200.", "HSE06 relaxation and search for lower states, in the DFT code, 3 runs (168 atoms): 23 to 29 s each on one H200.", "HSE06 relaxations and searches for lower states under strain of the perfect supercell, in the DFT code, 3 runs (168 atoms): 36 to 72 s each on one H200.", "HSE06 relaxations and searches for lower states under strain of the perfect supercell, in the DFT code (168 atoms): 38 s on one H100.", "HSE06 relaxations and searches for lower states under strain, in the DFT code, 3 runs (168 atoms): 127 to 140 s each on one H200.", "DD-r²SCAN relaxation and search for lower states of the perfect supercell, in the DFT code (168 atoms): 33 s on one H100.", "DD-r²SCAN relaxation and search for lower states, in the DFT code, 3 runs (168 atoms): 29 to 38 s each on one H200.", "r²SCAN relaxation and search for lower states of the perfect supercell, in the DFT code (168 atoms): 95 s on 8 vCPUs (AMD EPYC).", "r²SCAN relaxation and search for lower states, in the DFT code, 3 runs (168 atoms): 98 to 121 s each on 8 vCPUs (AMD EPYC)."]}